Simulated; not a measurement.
{"formula": "Ba5Pd2AlO11", "space_group": "Pnma", "property": "band gap", "method": {"name": "HSE06, without phonons or spin–orbit coupling", "program": "dft", "known_error": "We have no test on such magnets, and in our tests on 44 magnetic insulators of 3d metals HSE06 missed the measured gap by 0.7 eV on average."}, "notes": ["Coordinates of k are in the reciprocal axes of the conventional cell.", "The remaining notes are on the crystal's structure and ground state.", "Without a U, r²SCAN can turn an insulating oxide or halide with moments into a metal.", "r²SCAN can give a metal moments that are too large, or that the real one lacks, and can choose the wrong order."], "caution": "Some of these results are doubtful; see the notes after them.", "structure": {"cell": {"a": 18.768, "b": 5.758, "c": 11.108}, "sites": [["Ba", "4c", 0.0284, 0.25, 0.1038], ["Ba", "4c", 0.0683, 0.25, 0.4743], ["Ba", "4c", 0.2474, 0.25, 0.8792], ["Ba", "4c", 0.3259, 0.25, 0.5536], ["Ba", "4c", 0.3627, 0.25, 0.1956], ["Pd", "4c", 0.0672, 0.25, 0.7948], ["Pd", "4c", 0.4339, 0.25, 0.7971], ["Al", "4c", 0.1897, 0.25, 0.2453], ["O", "4c", 0.1514, 0.25, 0.6896], ["O", "4c", 0.2299, 0.25, 0.1041], ["O", "4c", 0.2505, 0.25, 0.3625], ["O", "4c", 0.4084, 0.25, 0.9686], ["O", "4c", 0.4702, 0.25, 0.6234], ["O", "8d", 0.0127, 0.0218, 0.6831], ["O", "8d", 0.1022, 0.0131, 0.9033], ["O", "8d", 0.1373, 0.5016, 0.2573]], "relaxed_in": "r²SCAN", "starting_structure": "a guess, made by putting other elements into another crystal's structure, and relaxing or resizing it with learned potentials"}, "values": {"band_gap_eV": 0.72, "gap_type": "direct", "valence_top_at": "Γ", "conduction_bottom_at": "Γ", "least_direct_gap_eV": 0.72, "sizes_of_the_largest_moments_within_atomic_spheres_μB": {"O": 0.27, "Pd": 0.24}}, "ground_state": {"method": "r²SCAN", "program": "dft", "energy_above_hull_meV_per_atom": 15, "band_gap_eV": 0.0, "magnetic_order": "ferromagnetic", "kind_of_order_is_decided_in_this_method": false}, "notes_on_the_results": {"notes": ["Both edges belong to the minority spin.", "The valence bands are as high at the zone-boundary point k = (0, 0, 0.5), to within 0.01 eV.", "HSE06 can hold up moments and open a false gap in a compound of a 4d or 5d metal that is really a metal, as many ruthenates and molybdates are.", "The structure was relaxed as a metal's, since r²SCAN leaves it no gap.", "The remaining notes are on the crystal's structure and ground state.", "The magnetic order is undecided, since the lowest states are too close to rank with confidence.", "The ground state's Fermi level lies about 0.1 eV below a gap of about 1.9 eV, with 4 holes between them for every 76 atoms."]}, "run_times": {"this_property": ["HSE06 single point with band energies, 2 runs (76 atoms, 4 k-points, spin-polarised): 2.9 min (bands at 3 k-points) and 3.5 min (bands at 5 k-points) on 32 vCPUs (Intel Xeon).", "PBEsol+U single point (76 atoms, 4 k-points, spin-polarised): 2.2 min on 4 vCPUs (Intel Xeon).", "HSE06 single point (76 atoms, 4 k-points, spin-polarised): 2.0 min on 32 vCPUs (Intel Xeon).", "Together these used 4.6 vCPU-hours."]}}